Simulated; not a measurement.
{"material": "Fm-3m LaMg₃(111) on R-3c Al₂O₃(01-12)", "family": "metals on semiconductors and insulators", "design": {"substrate": "Al2O3", "film": "LaMg3", "fit": 1}, "method": "One abrupt interface between two stoichiometric slabs in vacuum, at 0 K, with the film strained to the substrate. Indices are on the axes of each space group's standard setting. Each crystal was relaxed beforehand in r²SCAN+rVV10 in VASP. The learned potential PET-MAD ranked its faces and endings, and with D3 chose the arrangement, and but for magnetic metals and some other magnets set the film's thinning and inner displacements and each slab's far face, which DFT holds as they are. r²SCAN+rVV10 in our DFT code (PAW, 480 eV, dipole correction) relaxed up to 6 Å on each side of the interface, and the same atoms of each slab alone, for up to three pairs of endings. The values are those of the pair with the highest work of separation less the cost of its two cuts, which is the potential's less what the bare slabs gain in DFT. Band edges are those of the unstrained bulk crystals in HSE06, plus any spin–orbit shift from r²SCAN in VASP, lined up by the atoms' potentials in each slab's middle, and followed to the interface along any field there.", "check_against_measurements": {"summary": "The barriers were compared with published measurements on 249 pairs, whatever face was measured and with a pair's two barriers related by its measured gap, and were 0.45 eV off for electrons and 0.53 for holes (root mean square), with the largest misses on wide gaps. Their differences between two substrates under one metal beat predicting none, though for electrons only narrowly without the gaps of over 5 eV, but those between two metals on one substrate didn't: they were 0.44 eV off against 0.38, though 70% of those measured at 0.2 eV or more had the right sign. The works were compared with those of 62 pairs, mostly from liquid drops on ceramics or glass and then raised by 28% (the median by which the solid metals' calculated surface energies exceed their liquids' measured surface tensions), and were 0.76 J/m² too high on average, most of all on nitrides, SiC and diamond, and their differences were worse than predicting none (1.04 against 0.54 J/m²). The dipole is unchecked. Where two metals' barriers were calculated to differ by 0.65 eV or more, the measured difference was typically a third of that, so a ranking of metals is the calculation's, and may not hold in real contacts. The 25 electron barriers that were calculated at 0.6 eV or less, with 1.5 eV or more for holes, were 0.5 eV too low on average. About a fifth of the library was added after this comparison: most of its magnets, ordered alloys and semimetals, every crystal of over 24 atoms, and those with Pr, Nd or a noble gas. Eleven electron barriers with those metals, seven of them Cr's, were then 0.77 eV off, or 0.43 without Cr on BN, which was 2.2 eV too low. Three more were stopped unfinished.", "properties": {"electron barrier": {"bar": "missed, with an error in a change of substrate of 0.63 eV, against a bar of 0.40 and 1.31 for predicting no change", "least_change_taken_as_resolved": "0.65 eV"}, "hole barrier": {"bar": "missed, with an error in a change of substrate of 0.80 eV, against a bar of 0.40 and 1.71 for predicting no change", "least_change_taken_as_resolved": "0.8 eV"}}, "failed": {"a barrier's change between two metals on one substrate": "an error of 0.44 eV, against a bar of 0.40 and 0.38 for predicting no change", "work of separation": "an error in a change of 1.04 J/m², against a bar of 0.45 and 0.54 for predicting no change"}}, "known_limit": "Against measurements of liquid metals on crystals with a gap, this method's works of separation did worse than predicting no change. They are those of ideal, clean faces, and can be many times the measured ones, above all on diamond, SiC and nitrides. Our DFT code often warns that a k-mesh, which is shifted off Γ, lacks the crystal's symmetry. For 107 bulk crystals with that warning, the HSE06 gaps were within 0.1 eV of VASP's. Its effect on the slabs is untested.", "warnings": ["Nothing tests whether the two crystals would react, or whether this interface could be grown. Other faces, endings or oxygen contents can give very different values."], "caution": "Some of these results are doubtful; see the notes after them.", "substrate": {"formula": "Al2O3", "space_group": "R-3c", "lattice_lengths_A": [4.749, 4.749, 12.952], "face": "(01-12)", "cells_in_the_ending": 1, "outer_planes_before_relaxing": "O₂, Al₂ at 0.4 Å, O₂ at 1.1 Å, Al₂ at 1.8 Å", "hse06_gap_eV": 8.2, "r2scan_rvv10_gap_without_spin_orbit_coupling_eV": 7.18, "spin_orbit_coupling_included": false, "bare_ionisation_energy_eV": 8.26, "bare_electron_affinity_eV": 0.06}, "film": {"formula": "LaMg3", "space_group": "Fm-3m", "lattice_lengths_A": [7.47, 7.47, 7.47], "face": "(111)", "cells_in_the_ending": 1, "outer_planes_before_relaxing": "Mg, La at 1.1 Å, Mg at 2.2 Å", "note": "The lattice lengths are the unstrained crystal's, and the bare levels the strained film's.", "bare_work_function_eV": 3.72}, "fit": "2 cells of LaMg₃(111) on 2 of Al₂O₃(01-12), with [10-1] along [01-1-1], in 48.6 Å² and 124 atoms; the film is strained by +3.8% and −3.2% in the plane and +0.1% along its normal", "values": {"electron_barrier_eV": 2.99, "hole_barrier_eV": 5.2, "work_of_separation_J_per_m2": 1.67, "shortest_distance_across_A": 1.97, "interface_dipole_eV": 0.67}, "standard_errors": {"work_of_separation_J_per_m2": 0.14, "electron_barrier_eV": 0.03, "hole_barrier_eV": 0.03, "interface_dipole_eV": 0.62, "shortest_distance_across_A": 0.2}, "definitions": {"electron_barrier_eV": "The substrate's conduction edge less the Fermi level.", "hole_barrier_eV": "The Fermi level less the substrate's valence edge.", "work_of_separation_J_per_m2": "The energy to part the interface into two relaxed slabs, with the film still strained.", "shortest_distance_across_A": "The shortest distance between an atom of the substrate and one of the film.", "interface_dipole_eV": "How far joining raises the film's levels against the substrate's, from where a common vacuum level puts them.", "standard_errors": "Rough allowances for tied endings, a field in a slab, charge in r²SCAN's bands or a semimetal's gap on the k-mesh. They aren't statistical, and leave out the method's own error."}, "search": ["the learned potential PET-MAD, with D3's dispersion, relaxed 30 placings of 3 pairs of endings, and has a work of separation of 1.43 J/m² for this one", "Al₂O₃ ends, before relaxing and in one cell of its face, in O₂, Al₂ at 0.4 Å, O₂ at 1.1 Å, Al₂ at 1.8 Å", "LaMg₃ ends, before relaxing and in one cell of its face, in Mg, La at 1.1 Å, Mg at 2.2 Å"], "other_endings": ["in the same DFT with LaMg₃ ending in La, Mg at 1.1 Å, Mg at 2.2 Å, which ranks 0.27 J/m² behind: electron barrier 2.94 eV, hole barrier 5.26 eV, dipole −0.57 eV and work of separation 1.40 J/m² (its joined cell's furthest atom, of La, moved 0.74 Å)", "in the same DFT with LaMg₃ ending in Mg, Mg at 1.1 Å, Mg at 2.2 Å, which ranks 0.52 J/m² behind: electron barrier 2.87 eV, hole barrier 5.33 eV, dipole −0.10 eV and work of separation 1.15 J/m² (its joined cell's furthest atom, of Mg, moved 0.86 Å)", "another pair of endings ties with the first, in this ranking or in the potential's alone, so its values could have come first"], "bonding": "shortest distance across 1.97 Å (Mg–O, the film's atom first); contacts within 1.17 times their covalent radii and 0.7 Å of both atoms' shortest: Mg–O 4.1 per nm² at 1.97–2.13 Å, La–O 4.1 per nm² at 2.40–2.51 Å, La–Al 2.1 per nm² at 3.04 Å", "structure": {"cell_A": [[0.0, 5.115, 0.0], [-9.498, 0.0, 0.0], [0.0, 0.0, 43.2]], "symbols": "O O Al Al O O Al Al O O O O Al Al O O Al Al O O O O Al Al O O Al Al O O O O Al Al O O Al Al O O O O Al Al O O Al Al O O O O Al Al O O Al Al O O O O Al Al O O Al Al O O O O Al Al O O Al Al O O O O Al Al O O Al Al O O O O Al Al O O Al Al O O Mg Mg La Mg Mg Mg La Mg Mg Mg La Mg Mg Mg La Mg Mg Mg La Mg Mg Mg La Mg", "substrate_atoms": 100, "positions_from_the_learned_potential_A": [[-1.61, 1.02, 7.17], [-0.77, 3.57, 7.17], [-0.13, 0.12, 7.58], [-2.24, 2.68, 7.58], [-3.3, 4.15, 8.08], [-3.82, 1.6, 8.08], [-2.39, 0.47, 8.86], [-4.73, 3.03, 8.86], [-0.73, 4.85, 9.31], [-1.64, 2.29, 9.31], [-4.01, 3.12, 10.58], [-3.11, 0.56, 10.58], [-2.37, 2.35, 10.97], [-0.0, 4.91, 10.97], [-0.92, 1.23, 11.68], [-1.45, 3.79, 11.68], [-4.75, 2.68, 12.39], [-2.37, 0.12, 12.39], [-3.1, 1.91, 12.74], [-4.02, 4.47, 12.74], [-1.65, 0.21, 14.09], [-0.73, 2.76, 14.09], [-0.0, 4.55, 14.44], [-2.37, 2.0, 14.44], [-3.29, 3.44, 15.15], [-3.83, 0.88, 15.15], [-2.37, 4.88, 15.86], [-4.75, 2.32, 15.86], [-0.73, 4.11, 16.21], [-1.65, 1.56, 16.21], [-4.02, 2.41, 17.56], [-3.1, 4.97, 17.56], [-2.37, 1.64, 17.91], [-0.0, 4.2, 17.91], [-0.92, 0.53, 18.62], [-1.45, 3.08, 18.62], [-4.75, 1.97, 19.32], [-2.38, 4.53, 19.31], [-3.11, 1.21, 19.7], [-4.02, 3.76, 19.69], [-1.66, 4.59, 21.0], [-0.71, 2.03, 21.01], [-0.02, 3.81, 21.4], [-2.34, 1.28, 21.39], [-3.31, 2.71, 22.15], [-3.85, 0.14, 22.13], [-2.36, 4.18, 22.79], [-4.7, 1.67, 22.86], [-0.79, 3.35, 23.11], [-1.65, 0.78, 23.13], [-6.36, 1.02, 7.17], [-5.51, 3.57, 7.17], [-4.88, 0.12, 7.58], [-6.99, 2.68, 7.58], [-8.05, 4.15, 8.08], [-8.57, 1.6, 8.08], [-7.14, 0.47, 8.86], [-9.48, 3.03, 8.86], [-5.48, 4.85, 9.31], [-6.39, 2.29, 9.31], [-8.76, 3.12, 10.58], [-7.86, 0.56, 10.58], [-7.12, 2.35, 10.97], [-4.75, 4.91, 10.97], [-5.67, 1.23, 11.68], [-6.2, 3.79, 11.68], [-9.5, 2.68, 12.39], [-7.12, 0.12, 12.39], [-7.85, 1.91, 12.74], [-8.77, 4.47, 12.74], [-6.4, 0.21, 14.09], [-5.48, 2.76, 14.09], [-4.75, 4.55, 14.44], [-7.12, 2.0, 14.44], [-8.04, 3.44, 15.15], [-8.58, 0.88, 15.15], [-7.12, 4.88, 15.86], [-9.5, 2.32, 15.86], [-5.48, 4.11, 16.21], [-6.4, 1.56, 16.21], [-8.77, 2.41, 17.56], [-7.85, 4.97, 17.56], [-7.12, 1.64, 17.91], [-4.75, 4.2, 17.91], [-5.67, 0.53, 18.63], [-6.21, 3.09, 18.63], [-9.49, 1.97, 19.32], [-7.13, 4.53, 19.33], [-7.85, 1.21, 19.7], [-8.77, 3.76, 19.71], [-6.41, 4.62, 21.03], [-5.47, 2.08, 21.03], [-4.79, 3.84, 21.36], [-7.1, 1.3, 21.39], [-8.03, 2.7, 22.19], [-8.57, 0.15, 22.15], [-7.15, 4.24, 22.84], [-0.01, 1.59, 22.87], [-5.57, 3.35, 23.22], [-6.31, 0.79, 23.18], [-8.57, 0.17, 36.03], [-2.19, 0.17, 35.44], [-0.52, 2.73, 34.28], [-8.34, 0.18, 33.07], [-2.04, 0.17, 32.09], [-0.49, 2.73, 31.0], [-8.34, 0.18, 29.92], [-1.93, 0.14, 28.83], [-0.39, 2.68, 27.91], [-8.19, 4.92, 26.79], [-2.0, 0.73, 25.54], [-0.11, 3.35, 24.95], [-3.82, 2.73, 36.03], [-6.94, 2.73, 35.44], [-5.27, 0.18, 34.28], [-3.59, 2.73, 33.07], [-6.79, 2.73, 32.09], [-5.24, 0.18, 31.0], [-3.59, 2.73, 29.92], [-6.68, 2.76, 28.7], [-5.11, 0.27, 27.79], [-3.58, 3.1, 26.7], [-6.74, 2.11, 25.28], [-4.84, 4.64, 24.61]], "relaxed_positions_A": [[-1.61, 1.02, 7.17], [-0.77, 3.57, 7.17], [-0.13, 0.12, 7.58], [-2.24, 2.68, 7.58], [-3.3, 4.15, 8.08], [-3.82, 1.6, 8.08], [-2.39, 0.47, 8.86], [-4.73, 3.03, 8.86], [-0.73, 4.85, 9.31], [-1.64, 2.29, 9.31], [-4.01, 3.12, 10.58], [-3.11, 0.56, 10.58], [-2.37, 2.35, 10.97], [-0.0, 4.91, 10.97], [-0.92, 1.23, 11.68], [-1.45, 3.79, 11.68], [-4.75, 2.68, 12.39], [-2.37, 0.12, 12.39], [-3.1, 1.91, 12.74], [-4.02, 4.47, 12.74], [-1.65, 0.21, 14.09], [-0.73, 2.76, 14.09], [0.0, 4.55, 14.44], [-2.37, 2.0, 14.44], [-3.29, 3.44, 15.15], [-3.83, 0.88, 15.15], [-2.37, 4.88, 15.86], [-4.75, 2.32, 15.86], [-0.73, 4.11, 16.21], [-1.65, 1.56, 16.21], [-4.02, 2.41, 17.56], [-3.1, 4.97, 17.56], [-2.37, 1.64, 17.91], [0.0, 4.2, 17.91], [-0.92, 0.53, 18.62], [-1.46, 3.08, 18.62], [-4.75, 1.96, 19.33], [-2.37, 4.52, 19.33], [-3.1, 1.2, 19.7], [-4.02, 3.76, 19.69], [-1.64, 4.6, 21.03], [-0.73, 2.05, 21.03], [0.01, 3.83, 21.4], [-2.36, 1.28, 21.4], [-3.28, 2.72, 22.15], [-3.84, 0.11, 22.14], [-2.3, 4.19, 22.8], [-4.71, 1.65, 22.84], [-0.74, 3.36, 23.21], [-1.64, 0.81, 23.15], [-6.36, 1.02, 7.17], [-5.51, 3.57, 7.17], [-4.88, 0.12, 7.58], [-6.99, 2.68, 7.58], [-8.05, 4.15, 8.08], [-8.57, 1.6, 8.08], [-7.14, 0.47, 8.86], [-9.48, 3.03, 8.86], [-5.48, 4.85, 9.31], [-6.39, 2.29, 9.31], [-8.76, 3.12, 10.58], [-7.86, 0.56, 10.58], [-7.12, 2.35, 10.97], [-4.75, 4.91, 10.97], [-5.67, 1.23, 11.68], [-6.2, 3.79, 11.68], [-9.5, 2.68, 12.39], [-7.12, 0.12, 12.39], [-7.85, 1.91, 12.74], [-8.77, 4.47, 12.74], [-6.4, 0.21, 14.09], [-5.48, 2.76, 14.09], [-4.75, 4.55, 14.44], [-7.12, 2.0, 14.44], [-8.04, 3.44, 15.15], [-8.58, 0.88, 15.15], [-7.12, 4.88, 15.86], [-9.5, 2.32, 15.86], [-5.48, 4.11, 16.21], [-6.4, 1.56, 16.21], [-8.77, 2.41, 17.56], [-7.85, 4.97, 17.56], [-7.12, 1.64, 17.91], [-4.75, 4.2, 17.91], [-5.67, 0.53, 18.62], [-6.2, 3.08, 18.62], [-9.5, 1.97, 19.33], [-7.13, 4.52, 19.33], [-7.85, 1.2, 19.7], [-8.77, 3.76, 19.7], [-6.42, 4.6, 21.01], [-5.46, 2.05, 21.02], [-4.8, 3.83, 21.37], [-7.1, 1.27, 21.4], [-8.06, 2.7, 22.15], [-8.6, 0.16, 22.16], [-7.17, 4.21, 22.92], [-0.04, 1.64, 22.84], [-5.55, 3.36, 23.14], [-6.36, 0.8, 23.1], [-8.99, 1.26, 36.39], [-2.61, 1.27, 35.8], [-0.94, 3.83, 34.64], [-8.76, 1.27, 33.43], [-2.46, 1.27, 32.44], [-0.91, 3.83, 31.36], [-8.76, 1.27, 30.28], [-2.38, 1.26, 28.98], [-0.97, 3.83, 28.07], [-9.12, 6.36, 27.06], [-2.42, 1.5, 25.44], [0.22, 3.99, 25.0], [-4.24, 3.82, 36.39], [-7.36, 3.82, 35.8], [-5.69, 1.27, 34.64], [-4.01, 3.83, 33.43], [-7.21, 3.82, 32.44], [-5.66, 1.27, 31.36], [-4.01, 3.83, 30.28], [-7.22, 3.85, 28.49], [-5.43, 1.28, 28.37], [-4.1, 3.94, 27.15], [-6.57, 1.89, 25.24], [-4.62, 4.49, 24.45]], "largest_force_eV_per_A": 0.047}, "notes_on_the_results": {"warnings": ["The joined cell has rearranged, moving an atom of La in LaMg₃ by 2.2 Å, and another search could end elsewhere.", "In the joined cell, through much of the slab of LaMg₃, some distances between neighbours have changed by about 0.5 Å beyond any strain, so it may no longer have the structure that is named."]}, "run_times": ["structure search with the learned potential PET-MAD and D3 (124 atoms): 540 s on 16 vCPUs (AMD EPYC).", "r²SCAN+rVV10 potentials and edges of a bulk crystal in our DFT code (10 atoms): 8 s on 16 vCPUs (AMD EPYC).", "HSE06 band edges of a bulk crystal in our DFT code (10 atoms): 20 s on 16 vCPUs (Intel Xeon).", "r²SCAN+rVV10 relaxation of a slab in our DFT code, 8 runs (24 to 124 atoms): 21 to 777 s each on 16 vCPUs (AMD EPYC, Intel Xeon).", "r²SCAN+rVV10 single point of a slab in our DFT code, 7 runs (24 to 124 atoms): 19 to 189 s each on 16 vCPUs (AMD EPYC, Intel Xeon)."]}